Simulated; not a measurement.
{"material": "Ibam SiSe₂(110) on Fd-3m MgAl₂O₄(100)", "family": "junctions of semiconductors and insulators", "design": {"substrate": "MgAl2O4", "film": "SiSe2", "fit": 1}, "method": "One abrupt interface between two stoichiometric slabs in vacuum, at 0 K, with the film strained to the substrate. Indices are on the axes of each space group's standard setting. Each crystal was relaxed beforehand in r²SCAN+rVV10 in VASP. The learned potential PET-MAD ranked its faces and endings, and with D3 chose the arrangement, and but for magnetic metals and some other magnets set the film's thinning and inner displacements and each slab's far face, which DFT holds as they are. r²SCAN+rVV10 in our DFT code (PAW, 480 eV, dipole correction) relaxed up to 6 Å on each side of the interface, and the same atoms of each slab alone, for up to three pairs of endings. The values are those of the pair with the highest work of separation less the cost of its two cuts, which is the potential's less what the bare slabs gain in DFT. That pair's bare substrate is then looked up in a table, made once beforehand, of the slabs that this library's calculations relaxed for the same cut of that face. The lowest in the same cell and on the same k-mesh is taken, unless one on another mesh, or in a smaller cell that tiles this one, is clearly lower. Any with more paired anions is passed over. The table's slab is run as it stands, in this cell and on this k-mesh, and here it's 0.81 J/m² lower than the search's own. So the work of separation, the substrate's bare levels and the dipole are that slab's. The bare film is the search's own, and may not be its lowest. The film is then joined to that slab again, as it is wherever under 0.5 J/m² of work is left. On that build the new cell ends 0.81 J/m² below the first, so it's reported, and its positions from the learned potential are that placing's. The single points of both bare slabs are then that build's too, as are the bulk runs that line the slabs up. HSE06's edges are from an earlier build, and keep the places that they have there against the middle of r²SCAN+rVV10's gap. Band edges are those of the unstrained bulk crystals in HSE06, plus any spin–orbit shift, lined up by the atoms' potentials in each slab's middle, and followed to the interface along any field there. The spin–orbit shifts of SiSe₂ are from r²SCAN in VASP.", "check_against_measurements": {"summary": "The valence offsets were compared with published measurements on 103 pairs, whatever face was measured, and the conduction offsets on 40, many of them derived from measured gaps. They were 0.91 and 0.93 eV off (root mean square). Half of the valence offsets were within 0.38 eV, but 19 missed by over 1 eV, and the worst by 3.9 eV. Sorted afterwards, those with a face that is said to be made neutral by a partly filled plane, or with a warning of a field, did no better than predicting no change, and those with a gap of over 6 eV were about 1.2 eV off. The work and the dipole are unchecked. About a fifth of the library was added after this comparison: most of its magnets, ordered alloys and semimetals, every crystal of over 24 atoms, and those with Pr, Nd or a noble gas.", "properties": {"valence offset": {"bar": "missed, with a mean error in a change of 0.92 eV, against a bar of 0.35 and 1.76 for predicting no change", "least_change_taken_as_resolved": "0.95 eV"}, "conduction offset": {"bar": "missed, with a mean error in a change of 0.70 eV, against a bar of 0.35 and 1.42 for predicting no change", "least_change_taken_as_resolved": "0.95 eV"}}}, "known_limit": "Our DFT code often warns that a k-mesh, which is shifted off Γ, lacks the crystal's symmetry. For 107 bulk crystals with that warning, the HSE06 gaps were within 0.1 eV of VASP's. Its effect on the slabs is untested.", "warnings": ["Nothing tests how far the two crystals would react in time, or whether this interface could be grown. Other faces, endings or oxygen contents can give very different values."], "caution": "Some of these results are doubtful; see the notes after them.", "substrate": {"formula": "MgAl2O4", "space_group": "Fd-3m", "lattice_lengths_A": [8.062, 8.062, 8.062], "face": "(100)", "cells_in_the_ending": 1, "outer_planes_before_relaxing": "AlO₂, Mg at 1.1 Å, Al₂O₄ at 2.1 Å (the cut goes through a plane of Al₂O₄, and leaves it partly filled, with AlO₂)", "on_the_relaxed_bare_face": "each element's outermost atom lies at a depth of 0.0 Å for O, 1.0 Å for Al and 1.2 Å for Mg", "hse06_gap_eV": 7.27, "r2scan_rvv10_gap_without_spin_orbit_coupling_eV": 6.23, "spin_orbit_coupling_included": false, "bare_ionisation_energy_eV": 8.95, "bare_electron_affinity_eV": 1.68}, "film": {"formula": "SiSe2", "space_group": "Ibam", "lattice_lengths_A": [6.008, 9.642, 5.851], "face": "(110)", "cells_in_the_ending": 1, "outer_planes_before_relaxing": "Se, Se at 1.3 Å, Si₂ at 1.7 Å, Se at 2.2 Å", "on_the_relaxed_bare_face": "each element's outermost atom lies at a depth of 0.0 Å for Se and 1.7 Å for Si", "note": "The lattice lengths are the unstrained crystal's, and the bare levels the strained film's.", "hse06_gap_eV": 2.65, "r2scan_rvv10_gap_without_spin_orbit_coupling_eV": 2.04, "spin_orbit_coupling_included": true, "bare_ionisation_energy_eV": 6.14, "bare_electron_affinity_eV": 3.49}, "fit": "2 cells of SiSe₂(110) on 2 of MgAl₂O₄(100), with [001] along [011], in 65.0 Å² and 174 atoms; the film is strained by +0.4% and −2.6% in the plane and +0.5% along its normal", "values": {"valence_offset_eV": null, "conduction_offset_eV": null, "work_of_separation_J_per_m2": null, "shortest_distance_across_A": null, "interface_dipole_eV": null, "alignment": null}, "standard_errors": {}, "definitions": {"valence_offset_eV": "The film's valence edge less the substrate's.", "conduction_offset_eV": "The film's conduction edge less the substrate's.", "work_of_separation_J_per_m2": "The energy to part the interface into two relaxed slabs, with the film still strained.", "shortest_distance_across_A": "The shortest distance between an atom of the substrate and one of the film.", "interface_dipole_eV": "How far joining raises the film's levels against the substrate's, from where a common vacuum level puts them."}, "search": ["MgAl₂O₄ ends, before relaxing and in one cell of its face, in AlO₂, Mg at 1.1 Å, Al₂O₄ at 2.1 Å (the cut goes through a plane of Al₂O₄, and leaves it partly filled, with AlO₂)", "SiSe₂ ends, before relaxing and in one cell of its face, in Se, Se at 1.3 Å, Si₂ at 1.7 Å, Se at 2.2 Å"], "other_endings": [], "bonding": null, "structure": {"cell_A": [[5.7, 0.0, 0.0], [0.0, 11.401, 0.0], [0.0, 0.0, 53.76]], "symbols": "O Al O Mg O O Al Al O O Mg O O Al Al O O Mg O O Al Al O O Mg O O Al Al O O Mg O O Al Al O O Mg O O Al Al O O Mg O O Al Al O O Mg O O Al Al O O Mg O Al O O Al O Mg O O Al Al O O Mg O O Al Al O O Mg O O Al Al O O Mg O O Al Al O O Mg O O Al Al O O Mg O O Al Al O O Mg O O Al Al O O Mg O O Al Al O O Mg O Al O Se Se Si Si Se Se Se Se Si Si Se Se Se Se Si Si Se Se Se Se Si Si Se Se Se Se Si Si Se Se Se Se Si Si Se Se Se Se Si Si Se Se Se Se Si Si Se Se", "substrate_atoms": 126, "positions_from_the_learned_potential_A": [[1.28, 3.2, 7.46], [5.66, 3.94, 8.09], [4.09, 4.57, 8.01], [2.75, 3.1, 8.63], [5.61, 1.12, 9.7], [0.09, 4.37, 9.83], [4.18, 11.31, 9.74], [1.35, 0.05, 10.07], [2.71, 4.44, 10.08], [2.79, 1.27, 9.81], [0.01, 2.7, 10.87], [1.56, 0.08, 11.87], [4.09, 0.01, 11.75], [2.87, 1.45, 11.89], [2.83, 4.28, 11.91], [4.12, 2.85, 11.99], [1.57, 2.84, 12.02], [5.64, 11.4, 12.92], [2.85, 4.12, 13.81], [2.85, 1.58, 13.81], [1.43, 2.85, 13.92], [4.28, 2.85, 13.92], [0.0, 1.58, 14.02], [0.0, 4.12, 14.02], [2.85, 0.0, 14.92], [4.43, 2.85, 15.82], [1.27, 2.85, 15.82], [0.0, 4.28, 15.93], [0.0, 1.43, 15.93], [1.27, 0.0, 16.04], [4.43, 0.0, 16.04], [2.85, 2.85, 16.94], [0.0, 1.27, 17.84], [0.0, 4.43, 17.84], [4.28, 0.0, 17.95], [1.43, 0.0, 17.95], [2.85, 4.43, 18.06], [2.85, 1.27, 18.06], [0.0, 2.85, 18.95], [1.58, 0.0, 19.85], [4.12, 0.0, 19.85], [2.85, 1.43, 19.96], [2.85, 4.28, 19.96], [4.12, 2.85, 20.07], [1.58, 2.85, 20.07], [0.0, 0.04, 20.95], [2.85, 4.09, 21.89], [2.85, 1.58, 21.9], [1.39, 2.8, 21.99], [4.31, 2.8, 21.99], [0.0, 1.63, 21.98], [0.0, 4.18, 22.11], [2.85, 11.39, 22.91], [4.38, 2.93, 23.96], [1.32, 2.93, 23.96], [0.0, 4.32, 23.91], [4.34, 1.47, 25.12], [1.44, 11.19, 24.36], [4.26, 11.19, 24.36], [2.85, 3.84, 24.89], [0.0, 1.56, 26.1], [1.36, 1.47, 25.12], [2.85, 1.97, 25.82], [1.28, 8.9, 7.46], [5.66, 9.64, 8.09], [4.09, 10.27, 8.01], [2.75, 8.8, 8.63], [5.61, 6.82, 9.7], [0.09, 10.07, 9.83], [4.18, 5.61, 9.74], [1.35, 5.75, 10.07], [2.71, 10.14, 10.08], [2.79, 6.97, 9.81], [0.01, 8.4, 10.87], [1.56, 5.78, 11.87], [4.09, 5.71, 11.75], [2.87, 7.15, 11.89], [2.83, 9.98, 11.91], [4.12, 8.55, 11.99], [1.57, 8.54, 12.02], [5.64, 5.7, 12.92], [2.85, 9.82, 13.81], [2.85, 7.28, 13.81], [1.43, 8.55, 13.92], [4.28, 8.55, 13.92], [0.0, 7.28, 14.02], [0.0, 9.82, 14.02], [2.85, 5.7, 14.92], [4.43, 8.55, 15.82], [1.27, 8.55, 15.82], [0.0, 9.98, 15.93], [0.0, 7.13, 15.93], [1.27, 5.7, 16.04], [4.43, 5.7, 16.04], [2.85, 8.55, 16.94], [0.0, 6.97, 17.84], [0.0, 10.13, 17.84], [4.28, 5.7, 17.95], [1.43, 5.7, 17.95], [2.85, 10.13, 18.06], [2.85, 6.97, 18.06], [0.0, 8.55, 18.95], [1.58, 5.7, 19.85], [4.12, 5.7, 19.85], [2.85, 7.13, 19.96], [2.85, 9.98, 19.96], [4.12, 8.55, 20.07], [1.58, 8.55, 20.07], [0.0, 5.74, 20.95], [2.85, 9.79, 21.89], [2.85, 7.28, 21.9], [1.39, 8.5, 21.99], [4.31, 8.5, 21.99], [0.0, 7.33, 21.98], [0.0, 9.88, 22.11], [2.85, 5.69, 22.91], [4.38, 8.63, 23.96], [1.32, 8.63, 23.96], [0.0, 10.02, 23.91], [4.34, 7.17, 25.12], [1.44, 5.49, 24.36], [4.26, 5.49, 24.36], [2.85, 9.54, 24.89], [0.0, 7.26, 26.1], [1.36, 7.17, 25.12], [2.85, 7.67, 25.82], [1.42, 2.05, 46.3], [4.27, 4.1, 44.98], [2.84, 2.38, 44.56], [5.69, 2.37, 44.57], [4.27, 0.65, 44.18], [1.42, 2.7, 42.83], [1.42, 10.37, 41.21], [4.27, 1.0, 39.94], [2.84, 10.7, 39.47], [5.7, 10.7, 39.47], [1.42, 3.3, 39.0], [1.42, 11.04, 37.73], [4.27, 1.48, 36.09], [1.42, 3.51, 34.82], [5.69, 1.81, 34.34], [2.85, 1.81, 34.34], [1.42, 0.11, 33.87], [4.27, 2.15, 32.6], [1.43, 4.1, 31.0], [1.43, 0.46, 29.65], [0.0, 10.13, 29.26], [2.85, 10.13, 29.26], [4.28, 2.71, 28.83], [4.28, 10.46, 27.52], [4.27, 7.76, 46.3], [1.42, 9.8, 44.98], [5.69, 8.08, 44.56], [2.84, 8.07, 44.57], [1.42, 6.35, 44.18], [4.27, 8.4, 42.83], [4.27, 4.67, 41.21], [1.42, 6.7, 39.94], [5.69, 5.0, 39.47], [2.85, 5.0, 39.47], [4.27, 9.0, 39.0], [4.27, 5.34, 37.73], [1.42, 7.18, 36.09], [4.27, 9.21, 34.82], [2.84, 7.51, 34.34], [5.7, 7.51, 34.34], [4.27, 5.81, 33.87], [1.42, 7.85, 32.6], [4.28, 9.8, 31.0], [4.28, 6.16, 29.65], [2.85, 4.43, 29.26], [0.01, 4.43, 29.26], [1.43, 8.42, 28.83], [1.43, 4.76, 27.52]], "relaxed_positions_A": [[1.28, 3.2, 7.46], [5.66, 3.94, 8.09], [4.09, 4.57, 8.01], [2.75, 3.1, 8.63], [5.61, 1.12, 9.7], [0.09, 4.37, 9.83], [4.18, 11.31, 9.74], [1.35, 0.05, 10.07], [2.71, 4.44, 10.08], [2.79, 1.27, 9.81], [0.01, 2.7, 10.87], [1.56, 0.08, 11.87], [4.09, 0.01, 11.75], [2.87, 1.45, 11.89], [2.83, 4.28, 11.91], [4.12, 2.85, 11.99], [1.57, 2.84, 12.02], [5.64, 11.4, 12.92], [2.85, 4.12, 13.81], [2.85, 1.58, 13.81], [1.43, 2.85, 13.92], [4.28, 2.85, 13.92], [0.0, 1.58, 14.02], [0.0, 4.12, 14.02], [2.85, 0.0, 14.92], [4.43, 2.85, 15.82], [1.27, 2.85, 15.82], [0.0, 4.28, 15.93], [0.0, 1.43, 15.93], [1.27, 0.0, 16.04], [4.43, 0.0, 16.04], [2.85, 2.85, 16.94], [0.0, 1.27, 17.84], [0.0, 4.43, 17.84], [4.28, 0.0, 17.95], [1.43, 0.0, 17.95], [2.85, 4.43, 18.06], [2.85, 1.27, 18.06], [0.0, 2.85, 18.95], [1.58, 0.0, 19.85], [4.12, 0.0, 19.85], [2.85, 1.43, 19.96], [2.85, 4.28, 19.96], [4.12, 2.85, 20.07], [1.58, 2.85, 20.07], [-0.0, 0.05, 20.96], [2.85, 4.09, 21.88], [2.85, 1.58, 21.9], [1.39, 2.81, 22.0], [4.31, 2.81, 21.99], [0.0, 1.64, 21.99], [-0.01, 4.18, 22.11], [2.85, 11.38, 22.91], [4.37, 2.95, 23.97], [1.32, 2.94, 23.97], [-0.01, 4.34, 23.9], [4.36, 1.48, 25.08], [1.45, 11.2, 24.36], [4.29, 11.22, 24.3], [2.83, 3.85, 24.95], [0.01, 1.55, 26.09], [1.37, 1.47, 25.1], [2.87, 1.93, 25.83], [1.28, 8.9, 7.46], [5.66, 9.64, 8.09], [4.09, 10.27, 8.01], [2.75, 8.8, 8.63], [5.61, 6.82, 9.7], [0.09, 10.07, 9.83], [4.18, 5.61, 9.74], [1.35, 5.75, 10.07], [2.71, 10.14, 10.08], [2.79, 6.97, 9.81], [0.01, 8.4, 10.87], [1.56, 5.78, 11.87], [4.09, 5.71, 11.75], [2.87, 7.15, 11.89], [2.83, 9.98, 11.91], [4.12, 8.55, 11.99], [1.57, 8.54, 12.02], [5.64, 5.7, 12.92], [2.85, 9.82, 13.81], [2.85, 7.28, 13.81], [1.43, 8.55, 13.92], [4.28, 8.55, 13.92], [0.0, 7.28, 14.02], [0.0, 9.82, 14.02], [2.85, 5.7, 14.92], [4.43, 8.55, 15.82], [1.27, 8.55, 15.82], [0.0, 9.98, 15.93], [0.0, 7.13, 15.93], [1.27, 5.7, 16.04], [4.43, 5.7, 16.04], [2.85, 8.55, 16.94], [0.0, 6.97, 17.84], [0.0, 10.13, 17.84], [4.28, 5.7, 17.95], [1.43, 5.7, 17.95], [2.85, 10.13, 18.06], [2.85, 6.97, 18.06], [0.0, 8.55, 18.95], [1.58, 5.7, 19.85], [4.12, 5.7, 19.85], [2.85, 7.13, 19.96], [2.85, 9.98, 19.96], [4.12, 8.55, 20.07], [1.58, 8.55, 20.07], [0.0, 5.75, 20.96], [2.85, 9.79, 21.88], [2.85, 7.28, 21.9], [1.39, 8.51, 21.99], [4.31, 8.51, 22.0], [-0.0, 7.34, 21.99], [0.01, 9.88, 22.11], [2.85, 5.68, 22.91], [4.38, 8.64, 23.97], [1.33, 8.65, 23.97], [0.01, 10.04, 23.9], [4.33, 7.17, 25.1], [1.41, 5.52, 24.31], [4.25, 5.5, 24.36], [2.87, 9.55, 24.95], [-0.01, 7.25, 26.09], [1.35, 7.18, 25.08], [2.84, 7.64, 25.83], [1.43, 2.02, 46.24], [4.28, 4.06, 44.92], [2.85, 2.34, 44.5], [5.7, 2.34, 44.5], [4.28, 0.61, 44.11], [1.42, 2.67, 42.76], [1.43, 10.33, 41.14], [4.28, 0.96, 39.87], [2.85, 10.66, 39.4], [5.71, 10.66, 39.4], [1.43, 3.26, 38.93], [1.43, 11.0, 37.66], [4.28, 1.44, 36.02], [1.43, 3.48, 34.75], [5.7, 1.77, 34.28], [2.86, 1.78, 34.28], [1.43, 0.07, 33.81], [4.28, 2.11, 32.54], [1.5, 4.04, 30.99], [1.32, 0.44, 29.7], [-0.08, 10.11, 29.25], [2.73, 10.11, 29.29], [4.37, 2.73, 28.71], [4.14, 10.6, 27.57], [4.28, 7.72, 46.24], [1.43, 9.76, 44.92], [5.7, 8.04, 44.5], [2.85, 8.04, 44.5], [1.43, 6.31, 44.11], [4.27, 8.37, 42.76], [4.28, 4.63, 41.14], [1.43, 6.66, 39.87], [5.7, 4.96, 39.4], [2.86, 4.96, 39.4], [4.28, 8.96, 38.93], [4.28, 5.3, 37.66], [1.43, 7.14, 36.02], [4.28, 9.18, 34.75], [2.85, 7.47, 34.28], [5.71, 7.48, 34.28], [4.28, 5.77, 33.81], [1.43, 7.81, 32.54], [4.2, 9.74, 30.99], [4.38, 6.14, 29.7], [2.97, 4.41, 29.29], [0.08, 4.41, 29.24], [1.33, 8.43, 28.71], [1.56, 4.9, 27.57]], "largest_force_eV_per_A": 0.025}, "notes_on_the_results": {"warnings": ["MgAl₂O₄'s bare levels, and so the dipole, are those of its partly filled plane, and may be far from a real surface's. So may the line-up, where the crystals hardly bond.", "The joined cell has rearranged, moving an atom of O in MgAl₂O₄ by 2.8 Å, and another search could end elsewhere.", "Alone, the slab of MgAl₂O₄ has rearranged, moving an atom of O by 2.8 Å, much as in the joined cell. Its bare levels are that slab's, and the work is measured against it.", "The comparison with measurements had each search's own bare slabs and joined cell, so it doesn't test a work that is found this way."], "why_null": "Values of valence_offset_eV, conduction_offset_eV, work_of_separation_J_per_m2, shortest_distance_across_A, interface_dipole_eV, alignment and bonding that aren't known to be sound are left out."}, "run_times": ["structure search with the learned potential PET-MAD and D3 (174 atoms): 672 s on 16 vCPUs (AMD EPYC).", "r²SCAN+rVV10 potentials and edges of a bulk crystal in our DFT code, 2 runs (6 to 14 atoms): 4 to 6 s each on 16 vCPUs (AMD EPYC).", "HSE06 band edges of a bulk crystal in our DFT code, 2 runs (6 to 14 atoms): 11 s each on 16 vCPUs (AMD EPYC, Intel Xeon).", "r²SCAN+rVV10 relaxation of a slab in our DFT code, 3 runs (48 to 174 atoms): 177 to 377 s each on 16 vCPUs (AMD EPYC, Intel Xeon).", "r²SCAN+rVV10 single point of a slab in our DFT code, 3 runs (48 to 174 atoms): 36 to 121 s each on 16 vCPUs (AMD EPYC, Intel Xeon).", "r²SCAN+rVV10 single point of the table's slab in our DFT code (126 atoms): 47 s on 16 vCPUs (Intel Xeon).", "r²SCAN+rVV10 single point of a slab in our DFT code, 2 runs (174 atoms): 116 to 382 s each on 16 vCPUs (AMD EPYC, Intel Xeon).", "r²SCAN+rVV10 single point of a slab in our DFT code, 2 runs (48 to 126 atoms): 44 to 48 s each on 8 vCPUs (AMD EPYC, Intel Xeon).", "potentials and band edges of a bulk crystal in our DFT code, in r²SCAN+rVV10, 2 runs (6 to 14 atoms): 6 to 9 s each on 16 vCPUs (AMD EPYC).", "search of a film's placings with the learned potential PET-MAD and D3 (174 atoms): 97 s on 16 vCPUs (Intel Xeon).", "r²SCAN+rVV10 relaxation of a slab in our DFT code (174 atoms): 340 s on 16 vCPUs (AMD EPYC).", "HSE06 band edges of MgAl₂O₄, at listed points and over the zone, in our DFT code (14 atoms): 17 s on 16 vCPUs (AMD EPYC).", "HSE06 band edges of SiSe₂, at listed points and over the zone, in our DFT code (6 atoms): 18 s on 16 vCPUs (Intel Xeon)."]}